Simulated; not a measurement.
{"series": "Wet etching by H₃O⁺ (hydrolysis), with 3 further water molecules: MCl₂(H₂O)–OM(OH)₂(H₂O)", "what_changes": "the element M", "about": "These values are gathered from the members' own records, and the series may have further members that aren't given here. A pair of members is compared in the methods that have both. The methods disagree on it if two put it in opposite orders, each by more than any stated margin, and it's otherwise too close to tell if one is within that margin. Signs are counted likewise. A percentage is null where the mean size is within the margin. Agreement between methods doesn't show that they're right.", "quantities": [{"quantity": "the free-energy barrier at 25 °C, in kJ/mol, as the largest rise from the separate reactants, their complex or an intermediate", "methods_and_checks": ["Each cluster is a free molecule, whose name gives the bond that breaks after a dash, or as atoms 1 and 2 of its SMILES, and one step's rate isn't a film's etch rate. The functionals' values are def2-TZVPD single points by PySCF 2.15.1, in SMD water unless another continuum is named, on B3LYP-D4's structures, which a learned potential proposed, and with B3LYP-D4's vibrations. Any CCSD(T) is Psi4 1.11's DLPNO, with MP2's correction to the basis limit and ωB97M-V's solvation. The separate reactants are the cluster alone, and the etchant with its waters, each at 1 mol/L but for water, which is pure. Every method's barrier is along the path whose top is the lowest found by ωB97M-V, though it may start from a minimum beside that path, and every method's highest free energy is on that same path, which needn't be the lowest by the other methods. These calculations missed their check against measurements. ωB97M-V's barriers are 13 kJ/mol (17%) off on average for molecules in water, and order 49 of 53 clearly different pairs rightly, but its differences are about as far off as the measured ones are large. Against films' etch rates it's 27 kJ/mol (30%) off for Si, Ge and their compounds, and 44 (54%) too low for metals' oxides. It orders only 24 of 35 clear pairs of films rightly, and wrongly makes nitride faster than silica in dilute HF, and Ge slower than Si in H₂O₂.", "A metal starts with at most four neighbours here, fewer than it has in many solids, and so may react far more easily than its film. Its levels include its uptake of water, which is taken to be fast, so they aren't like for like with a nonmetal's. It can take up only the case's own few waters, which it shares with any second metal, so it may still have too few.", "Water's own path also runs in such a bath, so a barrier above water's doesn't mean that this etchant slows the step."], "members": [{"member": "AlCl₂(H₂O)–OAl(OH)₂(H₂O)", "note": "Hydrolysis. The cluster's form has OH(Al) and OH(Al)(Al) in place of the named form's O(Al)(Al) and OH₂(Al), since none was found that is clearly lower by ωB97M-V.", "ωB97M-V": 31.9, "PBE0-D3(BJ)": 30.1, "r²SCAN-D4": 31.7, "LC-ωPBE-D3(BJ)": 31.7, "ωB97M-V in C-PCM": 31.0}, {"member": "GaCl₂(H₂O)–OGa(OH)₂(H₂O)", "note": "Hydrolysis. The cluster's form has OH(Ga) and OH(Ga)(Ga) in place of the named form's O(Ga)(Ga) and OH₂(Ga), since none was found that is clearly lower by ωB97M-V.", "ωB97M-V": 27.3, "PBE0-D3(BJ)": 27.3, "r²SCAN-D4": 22.5, "LC-ωPBE-D3(BJ)": 26.5, "ωB97M-V in C-PCM": 20.9}, {"member": "InCl₂(H₂O)–OIn(OH)₂(H₂O)", "note": "Hydrolysis. The cluster's form has OH(In) and OH(In)(In) in place of the named form's O(In)(In) and OH₂(In), since none was found that is clearly lower by ωB97M-V.", "ωB97M-V": 42.3, "PBE0-D3(BJ)": 31.4, "r²SCAN-D4": 34.4, "LC-ωPBE-D3(BJ)": 37.0, "ωB97M-V in C-PCM": 58.4}, {"member": "ScCl₂(H₂O)–OSc(OH)₂(H₂O)", "note": "Hydrolysis. The cluster's form has OH(Sc) and OH(Sc)(Sc) in place of the named form's O(Sc)(Sc) and OH₂(Sc), since none was found that is clearly lower by ωB97M-V.", "ωB97M-V": 59.2, "PBE0-D3(BJ)": 49.3, "r²SCAN-D4": 49.6, "LC-ωPBE-D3(BJ)": 56.3, "ωB97M-V in C-PCM": 66.3}, {"member": "YCl₂(H₂O)–OY(OH)₂(H₂O)", "note": "Hydrolysis. The cluster's form has OH(Y) and OH(Y)(Y) in place of the named form's O(Y)(Y) and OH₂(Y), since none was found that is clearly lower by ωB97M-V.", "ωB97M-V": 59.2, "PBE0-D3(BJ)": 49.7, "r²SCAN-D4": 50.3, "LC-ωPBE-D3(BJ)": 55.5, "ωB97M-V in C-PCM": 81.5}], "agreement": {"margin": 4.0, "all methods": {"on_each_member's_sign": {"agree": 5, "disagree": 0}, "on_each_pair's_order": {"agree": 7, "disagree": 0, "too_close_to_tell": 3}}, "PBE0-D3(BJ) against ωB97M-V": {"on_each_member's_sign": {"agree": 5, "disagree": 0}, "on_each_pair's_order": {"agree": 7, "disagree": 0, "too_close_to_tell": 3}, "mean_difference": -6.42, "mean_absolute_difference_as_percent_of_the_mean_size": 14.6, "mean_absolute_difference_in_changes_between_members_as_percent_of_their_mean_size": 32.8}, "r²SCAN-D4 against ωB97M-V": {"on_each_member's_sign": {"agree": 5, "disagree": 0}, "on_each_pair's_order": {"agree": 8, "disagree": 0, "too_close_to_tell": 2}, "mean_difference": -6.28, "mean_absolute_difference_as_percent_of_the_mean_size": 14.3, "mean_absolute_difference_in_changes_between_members_as_percent_of_their_mean_size": 25.1}, "LC-ωPBE-D3(BJ) against ωB97M-V": {"on_each_member's_sign": {"agree": 5, "disagree": 0}, "on_each_pair's_order": {"agree": 9, "disagree": 0, "too_close_to_tell": 1}, "mean_difference": -2.58, "mean_absolute_difference_as_percent_of_the_mean_size": 5.9, "mean_absolute_difference_in_changes_between_members_as_percent_of_their_mean_size": 14.4}, "ωB97M-V in C-PCM against ωB97M-V": {"on_each_member's_sign": {"agree": 5, "disagree": 0}, "on_each_pair's_order": {"agree": 9, "disagree": 0, "too_close_to_tell": 1}, "mean_difference": 7.64, "mean_absolute_difference_as_percent_of_the_mean_size": 24.0, "mean_absolute_difference_in_changes_between_members_as_percent_of_their_mean_size": 81.7}}}, {"quantity": "the path's highest free energy above the separate reactants at 25 °C, in kJ/mol", "methods_and_checks": ["Each cluster is a free molecule, whose name gives the bond that breaks after a dash, or as atoms 1 and 2 of its SMILES, and one step's rate isn't a film's etch rate. The functionals' values are def2-TZVPD single points by PySCF 2.15.1, in SMD water unless another continuum is named, on B3LYP-D4's structures, which a learned potential proposed, and with B3LYP-D4's vibrations. Any CCSD(T) is Psi4 1.11's DLPNO, with MP2's correction to the basis limit and ωB97M-V's solvation. The separate reactants are the cluster alone, and the etchant with its waters, each at 1 mol/L but for water, which is pure. Every method's barrier is along the path whose top is the lowest found by ωB97M-V, though it may start from a minimum beside that path, and every method's highest free energy is on that same path, which needn't be the lowest by the other methods. These calculations missed their check against measurements. ωB97M-V's barriers are 13 kJ/mol (17%) off on average for molecules in water, and order 49 of 53 clearly different pairs rightly, but its differences are about as far off as the measured ones are large. Against films' etch rates it's 27 kJ/mol (30%) off for Si, Ge and their compounds, and 44 (54%) too low for metals' oxides. It orders only 24 of 35 clear pairs of films rightly, and wrongly makes nitride faster than silica in dilute HF, and Ge slower than Si in H₂O₂.", "A metal starts with at most four neighbours here, fewer than it has in many solids, and so may react far more easily than its film. Its levels include its uptake of water, which is taken to be fast, so they aren't like for like with a nonmetal's. It can take up only the case's own few waters, which it shares with any second metal, so it may still have too few.", "Water's own path also runs in such a bath, so a barrier above water's doesn't mean that this etchant slows the step."], "members": [{"member": "AlCl₂(H₂O)–OAl(OH)₂(H₂O)", "ωB97M-V": -14.4, "PBE0-D3(BJ)": -2.3, "r²SCAN-D4": -17.0, "LC-ωPBE-D3(BJ)": -8.0, "ωB97M-V in C-PCM": -29.8}, {"member": "GaCl₂(H₂O)–OGa(OH)₂(H₂O)", "ωB97M-V": 7.5, "PBE0-D3(BJ)": 21.4, "r²SCAN-D4": 2.0, "LC-ωPBE-D3(BJ)": 20.1, "ωB97M-V in C-PCM": -3.6}, {"member": "InCl₂(H₂O)–OIn(OH)₂(H₂O)", "ωB97M-V": -40.0, "PBE0-D3(BJ)": -23.8, "r²SCAN-D4": -50.5, "LC-ωPBE-D3(BJ)": -30.4, "ωB97M-V in C-PCM": -55.0}, {"member": "ScCl₂(H₂O)–OSc(OH)₂(H₂O)", "ωB97M-V": -86.6, "PBE0-D3(BJ)": -66.0, "r²SCAN-D4": -79.9, "LC-ωPBE-D3(BJ)": -77.2, "ωB97M-V in C-PCM": -119.5}, {"member": "YCl₂(H₂O)–OY(OH)₂(H₂O)", "ωB97M-V": -104.7, "PBE0-D3(BJ)": -85.9, "r²SCAN-D4": -100.0, "LC-ωPBE-D3(BJ)": -99.0, "ωB97M-V in C-PCM": -143.7}], "agreement": {"margin": 4.0, "all methods": {"on_each_member's_sign": {"agree": 3, "disagree": 0, "too_close_to_tell": 2}, "on_each_pair's_order": {"agree": 10, "disagree": 0}}, "PBE0-D3(BJ) against ωB97M-V": {"on_each_member's_sign": {"agree": 4, "disagree": 0, "too_close_to_tell": 1}, "on_each_pair's_order": {"agree": 10, "disagree": 0}, "mean_difference": 16.3, "mean_absolute_difference_as_percent_of_the_mean_size": 32.2, "mean_absolute_difference_in_changes_between_members_as_percent_of_their_mean_size": 7.4}, "r²SCAN-D4 against ωB97M-V": {"on_each_member's_sign": {"agree": 4, "disagree": 0, "too_close_to_tell": 1}, "on_each_pair's_order": {"agree": 10, "disagree": 0}, "mean_difference": -1.44, "mean_absolute_difference_as_percent_of_the_mean_size": 11.8, "mean_absolute_difference_in_changes_between_members_as_percent_of_their_mean_size": 15.0}, "LC-ωPBE-D3(BJ) against ωB97M-V": {"on_each_member's_sign": {"agree": 5, "disagree": 0}, "on_each_pair's_order": {"agree": 10, "disagree": 0}, "mean_difference": 8.74, "mean_absolute_difference_as_percent_of_the_mean_size": 17.3, "mean_absolute_difference_in_changes_between_members_as_percent_of_their_mean_size": 5.7}, "ωB97M-V in C-PCM against ωB97M-V": {"on_each_member's_sign": {"agree": 4, "disagree": 0, "too_close_to_tell": 1}, "on_each_pair's_order": {"agree": 10, "disagree": 0}, "mean_difference": -22.7, "mean_absolute_difference_as_percent_of_the_mean_size": 44.8, "mean_absolute_difference_in_changes_between_members_as_percent_of_their_mean_size": 24.8}}}]}